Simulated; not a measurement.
{"formula": "FrRbH2", "space_group": "P4/mmm", "property": "effective masses", "method": {"name": "r²SCAN+rVV10 without spin–orbit coupling or phonons, as the bare bands' conductivity masses, averaged over each edge's carriers at 300 K", "program": "The DFT code and BoltzTraP2 26.3.1", "known_error": "In our tests against HSE06 with spin–orbit coupling, r²SCAN's mean masses were 8% off for the electrons of 12 semiconductors and 13% off for the holes of nine, which were mostly too light."}, "notes": ["A carrier's mass is the harmonic mean over directions.", "The distance to the next band is the least at one k-point, among the states within 0.1 eV of the edge.", "Spin–orbit coupling on its heavy atoms can change the masses markedly.", "The remaining notes are on the crystal's structure and ground state.", "Nearly all the compounds of Fr from which the hull is built are copies of like elements' compounds, so a missing competing phase is likelier than usual.", "The gap in r²SCAN+rVV10 is typically 20 to 30% too narrow, by our tests."], "values": {"electron_mass_mₑ": 0.5, "electron_masses_by_direction_mₑ": {"in the ab plane": 0.51, "along c": 0.48}, "electron_density_of_states_mass_mₑ": 0.8, "effective_density_of_conduction_states_at_300_K_per_cm3": 1.8e+19, "conduction_bottom_at": "R", "distance_to_the_next_conduction_band_eV": 0.5, "hole_mass_mₑ": 0.68, "hole_masses_by_direction_mₑ": {"in the ab plane": 0.53, "along c": 1.6}, "hole_density_of_states_mass_mₑ": 1.1, "effective_density_of_valence_states_at_300_K_per_cm3": 3e+19, "valence_top_at": "R", "distance_to_the_next_valence_band_eV": 0.31}, "structure": {"cell": {"a": 4.395, "c": 6.248}, "sites": [["Fr", "1a", 0, 0, 0], ["Rb", "1d", 0.5, 0.5, 0.5], ["H", "1b", 0, 0, 0.5], ["H", "1c", 0.5, 0.5, 0]], "relaxed_in": "r²SCAN+rVV10", "starting_structure": "a guess, made by putting other elements into another crystal's structure, with its cell estimated from like compounds, by learned potentials and a fit to DFT's volumes"}, "ground_state": {"method": "r²SCAN+rVV10", "program": "dft", "energy_above_hull_meV_per_atom": 25, "magnetic_order": "none"}, "run_times": {"this_property": ["r²SCAN+rVV10 single point with band energies, 6 runs (4 atoms, 72 k-points): from 4 s (bands at 60 k-points) to 15 s (bands at 320 k-points) on 4 vCPUs, summing to 43 s.", "BoltzTraP2, band interpolation and Boltzmann transport (4 atoms, 4 bands, 315 irreducible k-points): 14 s on 4 vCPUs (AMD EPYC).", "Together these used 3.8 vCPU-minutes."]}}